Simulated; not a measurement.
{"formula": "FrAgThS3", "space_group": "Cmcm", "property": "Bader charges", "method": {"name": "r²SCAN+rVV10, with Bader's analysis of the density", "program": "our DFT code", "known_error": "In our tests on over 100 crystals, our DFT code's and VASP's mean charges of an element differed by 0.01 e in the median, and by about 0.3 e at most, in perchlorates, where our DFT code's match a calculation with all the electrons."}, "notes": ["A Bader charge is not an oxidation state: in a salt it's usually smaller, and in an alloy it also counts how the atoms share the space.", "Our own script averages the atoms' charges, and gives any maximum of the density on a bond between two like atoms of a non-metal or metalloid to those atoms.", "The values leave out spin–orbit coupling.", "The remaining notes are on the crystal's structure and ground state.", "Nearly all the compounds of Fr from which the hull is built are copies of like elements' compounds, so a missing competing phase is likelier than usual.", "r²SCAN+rVV10 puts Cu's and Ag's filled d levels too high, so such a compound's gap is typically 0.6 to 1.1 eV too narrow, and can close."], "values": {"mean_charges_e": {"Fr": 0.83, "Ag": 0.27, "Th": 2.34, "S": -1.15}, "mean_basin_volumes_Å3": {"Fr": 40.9, "Ag": 20.0, "Th": 20.7, "S": 30.9}}, "structure": {"cell": {"a": 4.213, "b": 15.404, "c": 10.75}, "sites": [["Fr", "4c", 0, 0.2587, 0.25], ["Ag", "4c", 0, 0.5423, 0.25], ["Th", "4a", 0, 0, 0], ["S", "4c", 0, 0.9454, 0.25], ["S", "8f", 0, 0.3828, 0.5426]], "relaxed_in": "r²SCAN+rVV10", "starting_structure": "a guess, made by putting other elements into another crystal's structure, with its cell estimated from like compounds, by learned potentials and a fit to DFT's volumes"}, "ground_state": {"method": "r²SCAN+rVV10", "program": "our DFT code", "energy_above_hull_meV_per_atom": 0, "magnetic_order": "none"}, "run_times": {"this_property": ["Our DFT code, r²SCAN+rVV10 single point with Bader charges (12 atoms, 120 k-points): 57 s on 4 vCPUs (Intel Xeon)."]}}